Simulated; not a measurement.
{"stack": "SiO₂ on Ge(001)", "model": "The clean cell has 201 atoms and is 11.4 × 11.4 Å in the plane. It repeats 17 Å of Ge and 12 Å of amorphous SiO₂, with no vacuum. In the plane the Ge has r²SCAN's lattice constant (a = 5.677 Å). The film is one small, fully bonded network of about 2.2 g/cm³, which stands in for the glass. The channel's atoms with one, two and three bonds to O number 2, 5 and 0 at interface 1, and 2, 6 and 0 at interface 2. The cell is one of 48 networks that were annealed by switching bonds under a model of springs, with four H atoms on chosen sorts of site. The learned potential PET-MAD relaxed the lowest, and r²SCAN chose among eight for a low energy, a clean gap, a small field in the channel and a usual density. The cell was aged until 47 anneals and pushes with PET-MAD proposed nothing that r²SCAN put 0.01 eV lower. r²SCAN then relaxed its atoms and its period. A real interface has many local structures, and this is only one.", "method": "Plane-wave PAW DFT, with waves that fade out about a cutoff of 510 eV and end at 561, the one k-point (¼, ¼, ¼) and 0.01 eV of Gaussian smearing. The meta-GGA r²SCAN and the screened hybrid HSE06 each relaxed all the atoms, at a fixed lattice. A layer's band edges are calculated apart, in the same functional on a k-mesh, and lined up by the potential at its inner atoms. They are the bulk material's, and lack a thin layer's confinement, though a monolayer's are those of the lone sheet. A crystal's have r²SCAN's shift from spin–orbit coupling, which nothing else has, and a glass's lie in the tails of its bands. The edges of Ge are its own crystal's, unstrained, over the whole zone and with r²SCAN's shift from spin–orbit coupling. The edges of amorphous SiO₂ are the mean highest filled and lowest empty levels of 6 bulk cells of about 110 atoms, less any on an atom that lacks a bond. They lie in its bands' tails, lack spin–orbit coupling, and in HSE06 scatter by 0.03 and 0.02 eV. Learned potentials quenched those cells, which were picked from more for a low energy and a wide gap, and DFT relaxed them.", "known_errors": "Against 36 measured valence offsets at insulators, HSE06 was 0.73 eV off on average (36% of their size), mostly too low. That missed our marks, but beat predicting no change between like cases. Against 21 measured barriers for electrons, counted from either edge of the channel, HSE06 was 0.62 eV off on average (19% of their size). That missed our marks, but beat predicting no change between like cases. Laboratories differ by over 1 eV on several of these pairs, and many samples have an interlayer that these stacks lack. So small an interface with a glass has a dipole of its own: over the unstrained models of SiO₂ on Si(001), HSE06's barrier for holes runs from 3.4 to 4.1 eV, a range of 18%. G₀W₀'s edges aren't shown to be better than the hybrids'.", "band_offsets": [{"at": "interface 1, Ge(001) under SiO₂", "from": "Ge", "into": "amorphous SiO₂", "barrier for holes, eV": {"HSE06": 3.38, "HISS": 3.91, "TASK": 3.02, "r²SCAN": 2.72}, "barrier for electrons, eV": {"HSE06": 3.42, "HISS": 3.7, "TASK": 4.75, "r²SCAN": 3.38}}, {"at": "interface 2, Ge(001) under SiO₂", "from": "Ge", "into": "amorphous SiO₂", "barrier for holes, eV": {"HSE06": 3.76, "HISS": 4.27, "TASK": 3.41, "r²SCAN": 3.09}, "barrier for electrons, eV": {"HSE06": 3.04, "HISS": 3.34, "TASK": 4.37, "r²SCAN": 3.01}}], "layers": [{"material": "Ge", "heights_angstrom": [0.0, 17.1], "bulk_gap_eV": {"HSE06": 0.67, "HISS": 0.93, "TASK": 0.73, "r²SCAN": 0.26}, "the edges' shifts by G₀W₀ from HSE06, in the bulk crystal, eV": {"valence": -0.51, "conduction": -0.39}, "HSE06's slope of an electron's energy along z, eV/nm, by a fit that is drawn towards zero where the sites scatter": -0.02}, {"material": "amorphous SiO₂", "heights_angstrom": [17.1, 28.6], "bulk_gap_eV": {"HSE06": 7.47, "HISS": 8.54, "TASK": 8.5, "r²SCAN": 6.36}, "HSE06's slope of an electron's energy along z, eV/nm, by a fit that is drawn towards zero where the sites scatter": -0.29}], "this_cell's_own_gap_at_its_k_point_eV": {"HSE06": 1.41, "HISS": 1.69, "TASK": 1.43, "r²SCAN": 1.0}, "structure_in_HSE06": {"lattice_angstrom": [[11.353, 0.0, 0.0], [0.0, 11.353, 0.0], [-0.076, -0.401, 28.642]], "symbols": ["Ge", "Ge", "Ge", "Ge", "Ge", "Ge", "Ge", "Ge", "Ge", "Ge", "Ge", "Ge", "Ge", "Ge", "Ge", "Ge", "Ge", "Ge", "Ge", "Ge", "Ge", "Ge", "Ge", "Ge", "Ge", "Ge", "Ge", "Ge", "Ge", "Ge", "Ge", "Ge", "Ge", "Ge", "Ge", "Ge", "Ge", "Ge", "Ge", "Ge", "Ge", "Ge", "Ge", "Ge", "Ge", "Ge", "Ge", "Ge", "Ge", "Ge", "Ge", "Ge", "Ge", "Ge", "Ge", "Ge", "Ge", "Ge", "Ge", "Ge", "Ge", "Ge", "Ge", "Ge", "Ge", "Ge", "Ge", "Ge", "Ge", "Ge", "Ge", "Ge", "Ge", "Ge", "Ge", "Ge", "Ge", "Ge", "Ge", "Ge", "Ge", "Ge", "Ge", "Ge", "Ge", "Ge", "Ge", "Ge", "Ge", "Ge", "Ge", "Ge", "Ge", "Ge", "Ge", "Ge", "H", "H", "H", "Si", "H", "Si", "Si", "Si", "Si", "Si", "Si", "Si", "Si", "Si", "Si", "Si", "Si", "Si", "Si", "Si", "Si", "Si", "Si", "Si", "Si", "Si", "Si", "Si", "Si", "Si", "Si", "Si", "Si", "Si", "O", "O", "O", "O", "O", "O", "O", "O", "O", "O", "O", "O", "O", "O", "O", "O", "O", "O", "O", "O", "O", "O", "O", "O", "O", "O", "O", "O", "O", "O", "O", "O", "O", "O", "O", "O", "O", "O", "O", "O", "O", "O", "O", "O", "O", "O", "O", "O", "O", "O", "O", "O", "O", "O", "O", "O", "O", "O", "O", "O", "O", "O", "O", "O", "O", "O", "O", "O", "O", "O", "O"], "positions_angstrom": [[2.0, 1.84, 1.11], [3.65, 3.69, 1.05], [1.13, 6.79, 1.14], [4.51, 10.04, 1.06], [6.69, 1.11, 1.05], [10.27, 4.38, 0.89], [6.93, 6.87, 0.81], [9.84, 10.11, 0.64], [0.05, 2.74, 2.3], [2.85, 11.29, 2.37], [11.17, 8.58, 2.16], [2.71, 5.46, 2.43], [5.46, 2.72, 2.37], [8.44, 11.27, 2.27], [5.65, 8.33, 2.33], [8.43, 5.47, 2.16], [1.32, 4.11, 3.88], [4.22, 1.26, 3.89], [1.33, 9.84, 3.65], [4.18, 6.94, 3.72], [7.02, 4.11, 3.66], [9.89, 1.33, 3.66], [7.1, 9.77, 3.72], [9.82, 7.02, 3.59], [11.29, 11.25, 5.1], [2.77, 2.69, 5.24], [11.22, 5.62, 5.11], [2.74, 8.39, 5.08], [5.67, 11.17, 5.18], [8.45, 2.71, 5.09], [5.63, 5.54, 5.12], [8.48, 8.36, 5.14], [1.33, 1.28, 6.59], [4.22, 4.13, 6.58], [1.33, 6.99, 6.54], [4.17, 9.78, 6.54], [7.07, 1.28, 6.56], [9.83, 4.17, 6.53], [7.03, 6.96, 6.55], [9.89, 9.8, 6.54], [11.26, 2.74, 7.94], [2.76, 11.2, 7.97], [11.29, 8.4, 7.99], [2.77, 5.56, 7.95], [5.63, 2.7, 7.98], [8.47, 11.21, 7.96], [5.59, 8.37, 7.94], [8.43, 5.55, 7.98], [1.35, 4.13, 9.38], [4.19, 1.27, 9.38], [1.35, 9.81, 9.41], [4.19, 6.96, 9.38], [7.03, 4.13, 9.4], [9.87, 1.31, 9.36], [7.01, 9.79, 9.35], [9.86, 6.97, 9.4], [11.28, -0.08, 10.79], [2.77, 2.68, 10.79], [11.29, 5.54, 10.8], [2.79, 8.39, 10.79], [5.6, 11.19, 10.79], [8.46, 2.69, 10.79], [5.6, 5.54, 10.8], [8.42, 8.4, 10.8], [1.35, 1.29, 12.26], [4.2, 4.09, 12.2], [1.38, 6.98, 12.19], [4.18, 9.8, 12.24], [7.04, 1.25, 12.19], [9.89, 4.08, 12.21], [6.99, 6.98, 12.23], [9.81, 9.88, 12.18], [11.28, 2.69, 13.71], [2.74, -0.17, 13.67], [11.29, 8.49, 13.49], [2.79, 5.53, 13.58], [5.64, 2.64, 13.6], [8.4, -0.12, 13.7], [5.56, 8.38, 13.69], [8.44, 5.51, 13.55], [1.33, 4.21, 15.06], [4.17, 1.27, 15.04], [1.33, 9.75, 15.11], [4.13, 6.95, 15.09], [7.07, 4.07, 14.99], [9.84, 1.27, 15.16], [6.96, 9.79, 15.14], [9.91, 6.99, 14.8], [11.0, 10.9, 16.5], [3.03, 3.0, 16.3], [0.37, 6.18, 16.2], [2.22, 7.85, 16.34], [5.53, -0.11, 16.54], [8.79, 3.06, 16.42], [5.48, 5.3, 16.33], [8.68, 8.46, 16.26], [2.52, 8.18, 17.8], [9.87, 4.13, 16.56], [4.0, 4.04, -0.38], [8.72, 8.91, -1.08], [9.7, 8.29, -2.0], [5.08, 3.74, 20.15], [0.51, 8.19, 20.78], [2.69, 5.7, 22.49], [4.26, 3.28, 22.92], [1.64, 9.51, 25.31], [8.19, 0.07, 23.16], [7.64, 10.91, 20.21], [5.17, 9.39, 18.94], [6.9, 5.88, 21.16], [0.38, 7.41, 23.58], [6.92, 7.08, 18.45], [7.1, 9.25, 25.13], [3.41, 8.41, 21.37], [7.04, 1.95, 18.61], [6.54, 4.99, 26.79], [9.59, 4.25, 21.34], [0.82, 10.86, 27.8], [10.45, 1.46, 21.89], [10.56, 10.74, 19.53], [1.63, 2.91, 21.91], [6.88, 2.06, 26.77], [5.81, 1.28, 24.23], [2.44, 8.35, 27.85], [7.07, 6.33, 24.18], [2.23, 3.28, 19.14], [9.2, 3.7, 26.6], [4.36, 10.02, 23.92], [0.15, 5.59, 19.17], [9.92, 5.16, 24.2], [10.86, 0.4, 20.76], [1.47, 9.52, 28.47], [10.7, 6.55, 24.46], [1.65, 2.41, 20.37], [6.14, 5.73, 25.39], [5.7, 8.1, 18.13], [11.29, -0.02, 18.2], [10.32, 4.62, 22.74], [3.58, 3.97, 19.65], [7.52, 9.3, 26.7], [7.3, 1.1, 19.96], [9.94, 3.25, 27.95], [10.23, 4.15, 25.42], [5.62, 5.2, 20.49], [10.75, -0.33, 28.54], [9.68, 0.68, 23.07], [6.62, 1.0, 17.37], [7.2, 1.47, 28.22], [7.87, 10.65, 21.78], [8.03, 7.45, 28.59], [3.89, 4.84, 23.16], [4.22, 4.19, 16.86], [11.08, 7.68, 22.11], [6.42, 10.01, 19.73], [11.25, 5.3, 29.03], [6.01, 3.45, 26.85], [1.26, 4.5, 18.76], [4.2, 9.09, 22.61], [2.88, 2.44, 22.8], [8.96, 10.59, 19.35], [7.19, 1.3, 23.39], [5.12, 2.73, 24.15], [4.87, 0.16, 23.57], [5.5, 9.41, 24.9], [5.94, 5.76, 28.09], [0.82, 6.88, 19.89], [10.4, 4.92, 20.12], [8.34, 5.37, 24.15], [0.37, 2.18, 22.57], [8.25, 7.64, 17.75], [9.93, 9.55, 16.82], [10.86, 6.04, 17.76], [8.36, 2.72, 18.11], [5.09, 2.97, 21.57], [6.43, 5.69, 17.78], [2.43, 2.35, 17.84], [3.39, 6.79, 21.5], [6.1, 1.02, 25.8], [2.92, 10.19, 24.61], [11.08, 9.26, 19.91], [3.94, 8.79, 28.22], [1.78, 6.58, 23.5], [8.17, 4.92, 26.94], [5.56, 10.81, 29.03], [0.81, 10.58, 26.2], [8.3, 2.45, 26.08], [2.05, 6.92, 28.42], [0.64, 8.84, 24.25], [5.88, 2.98, 19.0], [2.22, 8.33, 26.26], [1.67, 0.85, 28.08], [7.53, 7.81, 24.56], [1.7, 4.55, 21.85], [6.5, 6.39, 22.66], [4.6, 10.44, 17.84], [4.06, 8.9, 19.99], [8.09, 4.81, 21.29], [7.98, 10.37, 24.36], [9.56, 2.64, 21.22], [7.26, 7.01, 20.05], [1.87, 8.89, 21.32]]}, "run_times": ["r²SCAN relaxation (201 atoms): 65 s on 16 vCPUs (AMD EPYC).", "r²SCAN single point with a search for lower states in the DFT code (201 atoms): 143 s on 16 vCPUs (AMD EPYC).", "HSE06 relaxation (201 atoms): 404 s on 16 vCPUs (AMD EPYC).", "HSE06 single point with a search for lower states in the DFT code (201 atoms): 45 s on one H200.", "HISS single point with a search for lower states in the DFT code (201 atoms): 64 s on one H200.", "TASK single point with a search for lower states in the DFT code (201 atoms): 155 s on 16 vCPUs (AMD EPYC)."]}